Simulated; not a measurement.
{"series": "Adsorption of SiMe3Cl on amorphous HfO₂, beyond DFT", "what_changes": "how the surface is ended", "about": "These values are gathered from the members' own records, and the series may have further members that aren't given here. A pair of members is compared in the methods that have both. The methods disagree on it if two put it in opposite orders, each by more than any stated margin, and it's otherwise too close to tell if one is within that margin. Signs are counted likewise. A percentage is null where the mean size is within the margin. Agreement between methods doesn't show that they're right.", "quantities": [{"quantity": "adsorption energy, in eV", "methods_and_checks": ["Plane-wave PAW DFT, with one adsorbate in a periodic slab's cell. A learned potential proposed the poses, r²SCAN+rVV10 relaxed the best, and the other functionals took its lowest structure, which they relaxed again on metals and left as it was elsewhere, so another form may be lower in them. Each value is for the lowest structure found in which the adsorbate stays whole, counted from the clean slab and the free adsorbate, and is negative for binding. A member that reacted in every start, or in effect in its lowest structure, is missing. Reactions weren't searched for and no barrier was calculated, so a member with no remark on a lower product may be only metastable too. Members can also differ in their cell, as each one's coverage shows, and unlike surfaces in their slab's thickness and in how fully they're ended. The methods beyond DFT are single points on r²SCAN+rVV10's structures. The RPA takes the whole slab and PBEsol's orbitals, and rSE adds renormalised single excitations. A CCSD(T)-corrected value is RPA+rSE's on the slab, or failing that r²SCAN+rVV10's, plus CCSD(T)'s difference from it on a capped cluster."], "members": [{"member": "amorphous HfO₂ with 6.7 F per nm²", "note": "0.8 per nm²; Cl bonded to the surface's Hf at 2.87 Å, reaching below the outermost atoms; counted from a metastable form of the clean slab; in r²SCAN+rVV10 its class is unchecked against measurements; in RPA+rSE its class is unchecked against measurements", "RPA+rSE": -0.93, "RPA": -0.77, "r²SCAN+rVV10": -0.97, "rev-vdW-DF2": -0.81, "RPBE-D3": -0.87, "HSE06-D3": -1.12, "ωB97M-V": -1.03}, {"member": "amorphous HfO₂ with 6.7 OH per nm²", "note": "0.8 per nm²; Cl bonded to the surface's Hf at 3.07 Å, reaching below the outermost atoms; in r²SCAN+rVV10 its class is unchecked against measurements; in RPA+rSE its class is unchecked against measurements", "RPA+rSE": -0.83, "RPA": -0.64, "r²SCAN+rVV10": -0.86, "rev-vdW-DF2": -0.72, "RPBE-D3": -0.82, "HSE06-D3": -1.03, "ωB97M-V": -0.94}], "agreement": {"margin": 0.05, "all methods": {"on_each_member's_sign": {"agree": 2, "disagree": 0}, "on_each_pair's_order": {"agree": 0, "disagree": 0, "too_close_to_tell": 1}}, "RPA against RPA+rSE": {"on_each_member's_sign": {"agree": 2, "disagree": 0}, "on_each_pair's_order": {"agree": 1, "disagree": 0}, "mean_difference": 0.175, "mean_absolute_difference_as_percent_of_the_mean_size": 19.9, "mean_absolute_difference_in_changes_between_members_as_percent_of_their_mean_size": 30.0}, "r²SCAN+rVV10 against RPA+rSE": {"on_each_member's_sign": {"agree": 2, "disagree": 0}, "on_each_pair's_order": {"agree": 1, "disagree": 0}, "mean_difference": -0.035, "mean_absolute_difference_as_percent_of_the_mean_size": 4.0, "mean_absolute_difference_in_changes_between_members_as_percent_of_their_mean_size": 10.0}, "rev-vdW-DF2 against RPA+rSE": {"on_each_member's_sign": {"agree": 2, "disagree": 0}, "on_each_pair's_order": {"agree": 1, "disagree": 0}, "mean_difference": 0.115, "mean_absolute_difference_as_percent_of_the_mean_size": 13.1, "mean_absolute_difference_in_changes_between_members_as_percent_of_their_mean_size": 10.0}, "RPBE-D3 against RPA+rSE": {"on_each_member's_sign": {"agree": 2, "disagree": 0}, "on_each_pair's_order": {"agree": 0, "disagree": 0, "too_close_to_tell": 1}, "mean_difference": 0.035, "mean_absolute_difference_as_percent_of_the_mean_size": 4.0, "mean_absolute_difference_in_changes_between_members_as_percent_of_their_mean_size": 50.0}, "HSE06-D3 against RPA+rSE": {"on_each_member's_sign": {"agree": 2, "disagree": 0}, "on_each_pair's_order": {"agree": 1, "disagree": 0}, "mean_difference": -0.195, "mean_absolute_difference_as_percent_of_the_mean_size": 22.2, "mean_absolute_difference_in_changes_between_members_as_percent_of_their_mean_size": 10.0}, "ωB97M-V against RPA+rSE": {"on_each_member's_sign": {"agree": 2, "disagree": 0}, "on_each_pair's_order": {"agree": 1, "disagree": 0}, "mean_difference": -0.105, "mean_absolute_difference_as_percent_of_the_mean_size": 11.9, "mean_absolute_difference_in_changes_between_members_as_percent_of_their_mean_size": 10.0}}}]}